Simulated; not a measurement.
{"reaction": "Ti(CH3)2Cp2 + SiH3N(CH3)2 → Ti(N(CH3)2)(CH3)Cp2 + SiH3CH3", "what": "Exchange of ligands in the gas: CH3 on Ti changes places with N(CH3)2 on the Si of SiH3N(CH3)2.", "abbreviations": {"Cp": "cyclopentadienyl, C5H5"}, "about": "One reaction of two uncharged molecules in the gas. The first is a precursor for atomic layer or chemical vapour deposition, a fragment of one or the product of its earlier exchanges, and the other a co-reactant, etchant, by-product or radical that it may meet. Such reactions run where doses overlap, and are only analogues of those on a surface. The reaction was listed by rule, so the same pair may react faster in another way, and its molecules may never have been made. Each is taken as a monomer, though some, such as BH3 and many of Al's, dimerise. Formulas show which atoms are joined, and no multiple bonds.", "method": {"program": "PySCF 2.15.1, in Gaussian basis sets with density fitting. Elements beyond Kr have scalar-relativistic core potentials, and lighter ones no relativity.", "search": "The learned potential OrbMol-v2 searched each molecule's shapes, conformers and spins. It sought the path from random guesses with the bonds half made, and by drawing the free molecules together, and followed each saddle down on both sides. Isomers of one complex are taken to interconvert freely.", "structures": "The lowest few forms of each molecule and the lowest path's saddles were relaxed in ωB97X-D3(BJ), in def2-TZVP with def2-SVP on C and H. So were that path's intermediates, and the reactants' complex and the deepest one where the potential binds them by over 34 kJ/mol, in one whole spin. That functional also gave the harmonic vibrations (by finite differences), the dipoles, the Mayer bond orders and the Hirshfeld charges, whose free atoms are spherical, spin-restricted Hartree–Fock ones.", "energies": "Single points on those structures in def2-TZVPD, with no counterpoise correction. ωB97M-V is the main method, and each molecule has the spin that is lowest in it. Open shells are unrestricted, and so is a singlet saddle, pair's complex or molecule with a partly filled d shell, where ωB97X-D3(BJ) finds that lower. Those states were tested for stability only in that functional, from which the others start. The d⁰ molecules of Cr, Ru and Os were tested too, unless a doubt says otherwise, but are taken as open shells only where all four functionals prefer that by 8 kJ/mol or more, since exact exchange favours it. Other singlet molecules are restricted and untested. r²SCAN has no exact exchange, and usually puts barriers too low. Spin–orbit coupling is left out, but for the levels of free O, OH and halogen atoms, which are from separate first-order PBE0 runs in our DFT code.", "thermal_terms": "Ideal gases at 1 bar, of rigid rotors with unscaled harmonic vibrations, each in one conformer. The entropy of modes under about 100 cm⁻¹ is damped by Grimme's formula. All the methods share these terms.", "rates": "Transition-state theory from the free reactants over each saddle, with Eckart's tunnelling. That is in series with their meeting, as hard spheres 5 Å across, and with the products' parting, by detailed balance with such a meeting (or for a single product, with its falling apart at kT/h). They're forward rates, in the limit of high pressure, with any complex in a steady state. An error of 10 kJ/mol changes one eightfold at 300 °C. The shared entropies' error can be tenfold too, and isn't in the spread."}, "known_errors": ["Against measurements on small molecules, ωB97M-V missed three of our five marks. Its reaction enthalpies are off by 7 kJ/mol on average (8%) in 27 cases with no transition metal, which passed, and by 20 (24%) in 14 with one, which missed. Its 16 rates of abstraction are off threefold on average, which passed. Its 12 other rates are off twentyfold, and their changes between like cases by 106%, which missed. The worst are its only two of transition metals: Ti(NMe2)4 with NH3 is ten million times too slow, for no known reason, and Fe(CO)4 with H2, which changes spin, 20,000 times too fast. Its 20 activation energies are off by 7 kJ/mol (42%), which missed. In that order CCSD(T), which lacks that Ti case, is off by 6%, 16%, elevenfold, eightfold and 21%. Four more cases have no calculated rate. Nearly all the rates are of silanes and germanes, and none is of Mo, W, Ru, Rh or Ir, nor of an exchange between centres, a silylation, an addition to an oxo or a transfer of O.", "In 47 random cases with a rate, most of them small, a separate search from other random starts gave one over ten times higher in 1 (2%), by 300,000 times, and over ten times lower in 2.", "DFT refines only the potential's lowest saddle for a stage, unless that fails. "], "molecules": {"Ti(CH3)2Cp2": {"spin": "singlet", "reacting_bonds": ["Ti–C 2.14 Å, order 1.11"], "dipole_D": 1.65, "symmetry_number": 2}, "SiH3N(CH3)2": {"spin": "singlet", "reacting_bonds": ["Si–N 1.72 Å, order 1.11"], "charges_e": ["Si +0.34"], "dipole_D": 1.06, "symmetry_number": 1}, "Ti(N(CH3)2)(CH3)Cp2": {"spin": "singlet", "reacting_bonds": ["Ti–N 1.95 Å, order 1.01"], "dipole_D": 1.05, "symmetry_number": 1}, "SiH3CH3": {"spin": "singlet", "reacting_bonds": ["Si–C 1.87 Å, order 1.10"], "charges_e": ["Si +0.31"], "dipole_D": 0.83, "symmetry_number": 3}}, "reaction_enthalpy_at_298_K_kJ_mol": {"ωB97M-V": -22.3, "PW6B95-D3(BJ)": -33.8, "PBE0-D3(BJ)": -30.1, "r²SCAN-D4": -38.9, "range": "16.6 kJ/mol, 53% of their mean size", "signs": "agree"}, "of_which_zero_point_kJ_mol": 3.1, "reaction_entropy_at_298_K_J_mol_K": -25.8, "ωB97M-V_reaction_free_energy_at_1_bar_kJ_mol": {"100 °C": -12.7, "200 °C": -10.2, "300 °C": -7.8, "400 °C": -5.3}, "paths": [{"whole_spin": "singlet", "tries": 196, "path": "The lowest found. A lower one may exist.", "stages": [{"saddle_between": "the reactants' complex and the products' complex, by descents on the potential, whose saddle is like this one", "imaginary_mode_cm-1": "213i", "enthalpy_over_the_free_reactants_at_298_K_kJ_mol": {"ωB97M-V": 160.1, "PW6B95-D3(BJ)": 134.5, "PBE0-D3(BJ)": 154.4, "r²SCAN-D4": 155.4, "range": "25.6 kJ/mol, 17% of their mean size", "signs": "agree"}, "of_which_zero_point_kJ_mol": 20.7, "entropy_at_298_K_J_mol_K": -241.7, "parting": ["Ti–C 2.67 Å, order 0.47", "Si–N 1.84 Å, order 0.75"], "forming": ["Ti–N 2.36 Å, order 0.37", "Si–C 2.25 Å, order 0.54"], "charge_on_the_first_reactants_atoms_e": 0.08, "structure_Å": "Ti 0.00 0.00 0.00; C -1.01 0.35 1.93; H -0.97 1.40 2.24; H -0.53 -0.26 2.71; H -2.07 0.07 1.88; C 2.31 0.02 -1.34; H 1.54 -0.42 -1.98; H 3.03 -0.78 -1.09; H 2.84 0.70 -2.03; C 0.04 1.64 -1.77; H 0.95 1.84 -2.33; C -0.34 2.30 -0.58; H 0.21 3.10 -0.09; C -1.60 1.78 -0.19; H -2.20 2.12 0.65; C -1.95 0.76 -1.09; H -2.87 0.18 -1.05; C -0.93 0.68 -2.08; H -0.91 0.00 -2.93; C 0.11 -2.09 -1.19; H 0.41 -2.10 -2.24; C -1.22 -2.00 -0.71; H -2.12 -1.93 -1.32; C -1.17 -2.04 0.70; H -2.03 -1.99 1.36; C 0.19 -2.18 1.09; H 0.55 -2.24 2.11; C 0.97 -2.22 -0.08; H 2.05 -2.34 -0.12; C 2.49 -0.14 2.02; H 1.88 -0.63 2.80; H 2.82 -0.89 1.30; H 3.38 0.29 2.51; N 1.70 0.92 1.36; C 1.38 1.91 2.41; H 2.31 2.33 2.82; H 0.79 2.73 2.00; H 0.82 1.44 3.23; Si 2.86 1.64 0.13; H 4.18 0.96 -0.09; H 3.41 2.67 1.12; H 2.39 2.63 -0.88"}]}], "rates": {"°C": [100, 200, 300, 400], "log10_rate_constant_cm3_per_molecule_and_s": {"ωB97M-V": [-41.4, -36.5, -33.3, -31.0], "PW6B95-D3(BJ)": [-37.8, -33.7, -30.9, -29.0], "PBE0-D3(BJ)": [-40.6, -35.9, -32.7, -30.5], "r²SCAN-D4": [-40.8, -36.0, -32.8, -30.6], "range": [3.6, 2.8, 2.4, 2.0]}, "ωB97M-V_log10_chance_per_collision": [-31.9, -27.0, -23.8, -21.6], "ωB97M-V_limited_at_300_°C_by": "a saddle", "ωB97M-V_tunnelling_factor_at_the_highest_saddle": [1.0, 1.0, 1.0, 1.0]}, "run_times": ["search over shapes, conformers and spins, with the learned potential OrbMol-v2, 2 runs (29 to 34 atoms): 190 to 362 s each on 16 vCPUs (AMD EPYC).", "ωB97X-D3(BJ) relaxations and vibrations, and single points in four functionals, in PySCF (29 atoms): 4,002 s on 8 vCPUs (AMD EPYC).", "search over shapes, conformers and spins, with the learned potential OrbMol-v2, 2 runs (8 to 13 atoms): 14 to 20 s each on 4 vCPUs (AMD EPYC, Intel Xeon).", "ωB97X-D3(BJ) relaxations and vibrations, and single points in four functionals, in PySCF, 2 runs (8 to 13 atoms): 72 to 245 s each on 4 vCPUs (AMD EPYC).", "ωB97X-D3(BJ) relaxations and vibrations, and single points in four functionals, in PySCF (34 atoms): 8,559 s on 16 vCPUs (Intel Xeon).", "search for a reaction's path, with the learned potential OrbMol-v2, 2 runs (42 atoms): 3,055 to 4,605 s each on 16 vCPUs (AMD EPYC, Intel Xeon).", "ωB97X-D3(BJ) saddle search and vibrations, and single points in four functionals, in PySCF (42 atoms): 6,051 s on 32 vCPUs (Intel Xeon)."]}